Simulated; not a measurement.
{"material": "Cmcm TiSi₂(010) on Cm InGa₃N₄(010) [wurtzite (11-20)]", "family": "metals on semiconductors and insulators", "design": {"substrate": "InGa3N4", "film": "TiSi2 Cmcm", "fit": 1}, "method": "One abrupt interface between two stoichiometric slabs in vacuum, at 0 K, with the film strained to the substrate. Indices are on the axes of each space group's standard setting. Each crystal was relaxed beforehand in r²SCAN+rVV10 in VASP. The learned potential PET-MAD ranked its faces and endings, and with D3 chose the arrangement, and but for magnetic metals and some other magnets set the film's thinning and inner displacements and each slab's far face, which DFT holds as they are. r²SCAN+rVV10 in our DFT code (PAW, 480 eV, dipole correction) relaxed up to 6 Å on each side of the interface, and the same atoms of each slab alone, for up to three pairs of endings. The values are those of the pair with the highest work of separation less the cost of its two cuts, which is the potential's less what the bare slabs gain in DFT. Band edges are those of the unstrained bulk crystals in HSE06, plus any spin–orbit shift from r²SCAN in VASP, lined up by the atoms' potentials in each slab's middle, and followed to the interface along any field there.", "check_against_measurements": {"summary": "The barriers were compared with published measurements on 249 pairs, whatever face was measured and with a pair's two barriers related by its measured gap, and were 0.45 eV off for electrons and 0.53 for holes (root mean square), with the largest misses on wide gaps. Their differences between two substrates under one metal beat predicting none, though for electrons only narrowly without the gaps of over 5 eV, but those between two metals on one substrate didn't: they were 0.44 eV off against 0.38, though 70% of those measured at 0.2 eV or more had the right sign. The works were compared with those of 62 pairs, mostly from liquid drops on ceramics or glass and then raised by 28% (the median by which the solid metals' calculated surface energies exceed their liquids' measured surface tensions), and were 0.76 J/m² too high on average, most of all on nitrides, SiC and diamond, and their differences were worse than predicting none (1.04 against 0.54 J/m²). The dipole is unchecked. Where two metals' barriers were calculated to differ by 0.65 eV or more, the measured difference was typically a third of that, so a ranking of metals is the calculation's, and may not hold in real contacts. The 25 electron barriers that were calculated at 0.6 eV or less, with 1.5 eV or more for holes, were 0.5 eV too low on average. About a fifth of the library was added after this comparison: most of its magnets, ordered alloys and semimetals, every crystal of over 24 atoms, and those with Pr, Nd or a noble gas. Eleven electron barriers with those metals, seven of them Cr's, were then 0.77 eV off, or 0.43 without Cr on BN, which was 2.2 eV too low. Three more were stopped unfinished.", "properties": {"electron barrier": {"bar": "missed, with an error in a change of substrate of 0.63 eV, against a bar of 0.40 and 1.31 for predicting no change", "least_change_taken_as_resolved": "0.65 eV"}, "hole barrier": {"bar": "missed, with an error in a change of substrate of 0.80 eV, against a bar of 0.40 and 1.71 for predicting no change", "least_change_taken_as_resolved": "0.8 eV"}}, "failed": {"a barrier's change between two metals on one substrate": "an error of 0.44 eV, against a bar of 0.40 and 0.38 for predicting no change", "work of separation": "an error in a change of 1.04 J/m², against a bar of 0.45 and 0.54 for predicting no change"}}, "known_limit": "Against measurements of liquid metals on crystals with a gap, this method's works of separation did worse than predicting no change. They are those of ideal, clean faces, and can be many times the measured ones, above all on diamond, SiC and nitrides. Our DFT code often warns that a k-mesh, which is shifted off Γ, lacks the crystal's symmetry. For 107 bulk crystals with that warning, the HSE06 gaps were within 0.1 eV of VASP's. Its effect on the slabs is untested.", "warnings": ["InGa₃N₄ is a small ordered cell, which stands for a crystal whose mixed atoms are usually disordered. Its gap and band edges may differ from a random one's by a few tenths of an eV.", "Nothing tests how far the two crystals would react in time, or whether this interface could be grown. Other faces, endings or oxygen contents can give very different values."], "caution": "Some of these results are doubtful; see the notes after them.", "substrate": {"formula": "InGa3N4", "space_group": "Cm", "lattice_lengths_A": [12.058, 3.263, 5.677], "face": "(010)", "cells_in_the_ending": 1, "outer_planes_before_relaxing": "InGa₃N₄, InGa₃N₄ at 1.6 Å", "on_the_relaxed_bare_face": "each element's outermost atom lies at a depth of 0.0 Å for N, 0.1 Å for In and 0.4 Å for Ga", "hse06_gap_eV": 2.19, "r2scan_rvv10_gap_without_spin_orbit_coupling_eV": 1.36, "spin_orbit_coupling_included": true, "bare_ionisation_energy_eV": 6.17, "bare_electron_affinity_eV": 3.99}, "film": {"formula": "TiSi2", "space_group": "Cmcm", "lattice_lengths_A": [3.522, 13.501, 3.563], "face": "(010)", "cells_in_the_ending": 1, "outer_planes_before_relaxing": "Si, Ti at 0.6 Å, Si₂ at 2.6 Å", "on_the_relaxed_bare_face": "each element's outermost atom lies at a depth of 0.0 Å for Si and 0.5 Å for Ti", "note": "The lattice lengths are the unstrained crystal's, and the bare levels the strained film's.", "bare_work_function_eV": 4.26}, "fit": "10 cells of TiSi₂(010) on 2 of InGa₃N₄(010), with [30-1] along [101], in 121.1 Å² and 344 atoms; the film is strained by +0.9% and −4.4% in the plane and +1.4% along its normal", "values": {"electron_barrier_eV": 0.08, "hole_barrier_eV": 2.11, "work_of_separation_J_per_m2": 2.06, "shortest_distance_across_A": 1.8, "interface_dipole_eV": 0.19}, "standard_errors": {"electron_barrier_eV": 0.2, "hole_barrier_eV": 0.2, "interface_dipole_eV": 0.2}, "definitions": {"electron_barrier_eV": "The substrate's conduction edge less the Fermi level.", "hole_barrier_eV": "The Fermi level less the substrate's valence edge.", "work_of_separation_J_per_m2": "The energy to part the interface into two relaxed slabs, with the film still strained.", "shortest_distance_across_A": "The shortest distance between an atom of the substrate and one of the film.", "interface_dipole_eV": "How far joining raises the film's levels against the substrate's, from where a common vacuum level puts them.", "standard_errors": "Rough allowances for tied endings, a field in a slab, charge in r²SCAN's bands or a semimetal's gap on the k-mesh. They aren't statistical, and leave out the method's own error."}, "search": ["the learned potential PET-MAD, with D3's dispersion, relaxed 30 placings of 3 pairs of endings, and has a work of separation of 2.21 J/m² for this one", "InGa₃N₄ ends, before relaxing and in one cell of its face, in InGa₃N₄, InGa₃N₄ at 1.6 Å", "TiSi₂ ends, before relaxing and in one cell of its face, in Si, Ti at 0.6 Å, Si₂ at 2.6 Å", "InGa₃N₄'s indices are on its ordered cell's axes, and its (010) is the (11-20) face of its parent wurtzite"], "other_endings": ["in the same DFT with TiSi₂ ending in Ti, Si at 0.6 Å, Si at 2.2 Å, Ti at 2.8 Å, which ranks 0.11 J/m² behind: electron barrier 0.22 eV, hole barrier 1.96 eV, dipole −0.54 eV and work of separation 2.18 J/m², with a bare work function of 3.67 eV for TiSi₂ and Ti–N nearest across (its joined cell's furthest atom, of Ti, moved 0.52 Å; less sure, for charge in r²SCAN's own bands)", "in the same DFT with TiSi₂ ending in Si₂, Ti at 2.0 Å, Si at 2.6 Å, which ranks 0.40 J/m² behind: electron barrier −0.21 eV, hole barrier 2.39 eV, dipole +1.49 eV and work of separation 1.88 J/m², with a bare work function of 5.27 eV for TiSi₂ and Si–N nearest across (its joined cell's furthest atom, of Si, moved 0.68 Å; less sure, for charge in r²SCAN's own bands and a negative barrier)"], "bonding": "shortest distance across 1.80 Å (Si–N, the film's atom first); contacts within 1.17 times their covalent radii and 0.7 Å of both atoms' shortest: Si–N 6.6 per nm² at 1.80–1.90 Å, Si–Ga 1.7 per nm² at 2.37–2.58 Å, Ti–N 0.8 per nm² at 2.52 Å, Si–In 0.8 per nm² at 2.55 Å, Ti–In 1.7 per nm² at 2.71–3.09 Å, Ti–Ga 5.8 per nm² at 2.77–3.21 Å", "structure": {"cell_A": [[0.051, 10.665, 0.0], [-11.353, 0.0, 0.0], [0.0, 0.0, 50.4]], "symbols": "In Ga Ga Ga N N N N In Ga Ga Ga N N N N In Ga Ga Ga N N N N In Ga Ga Ga N N N N In Ga Ga Ga N N N N In Ga Ga Ga N N N N In Ga Ga Ga N N N N In Ga Ga Ga N N N N In Ga Ga Ga N N N N In Ga Ga Ga N N N N In Ga Ga Ga N N N N In Ga Ga Ga N N N N In Ga Ga Ga N N N N In Ga Ga Ga N N N N In Ga Ga Ga N N N N In Ga Ga Ga N N N N In Ga Ga Ga N N N N In Ga Ga Ga N N N N In Ga Ga Ga N N N N In Ga Ga Ga N N N N In Ga Ga Ga N N N N In Ga Ga Ga N N N N In Ga Ga Ga N N N N In Ga Ga Ga N N N N In Ga Ga Ga N N N N In Ga Ga Ga N N N N In Ga Ga Ga N N N N In Ga Ga Ga N N N N Si Ti Si Si Ti Si Si Ti Si Si Ti Si Si Ti Si Si Ti Si Si Ti Si Si Ti Si Si Ti Si Si Ti Si Si Ti Si Si Ti Si Si Ti Si Si Ti Si Si Ti Si Si Ti Si Si Ti Si Si Ti Si Si Ti Si Si Ti Si Si Ti Si Si Ti Si Si Ti Si Si Ti Si Si Ti Si Si Ti Si Si Ti Si Si Ti Si Si Ti Si Si Ti Si Si Ti Si Si Ti Si Si Ti Si Si Ti Si Si Ti Si Si Ti Si Si Ti Si Si Ti Si Si Ti Si Si Ti Si", "substrate_atoms": 224, "positions_from_the_learned_potential_A": [[-2.91, 5.26, 7.65], [-4.49, 2.55, 7.95], [-3.04, 10.59, 7.92], [-4.52, 7.87, 8.0], [-2.78, 3.23, 7.71], [-4.68, 0.77, 7.5], [-2.88, 8.75, 7.84], [-4.81, 6.09, 7.66], [-5.72, 0.02, 9.17], [-1.85, 8.04, 9.31], [0.02, 5.36, 9.24], [-1.86, 2.66, 9.29], [-5.66, 8.57, 9.37], [-1.75, 6.1, 9.2], [-11.34, 3.35, 9.3], [-2.03, 0.7, 9.32], [-2.79, 5.35, 10.9], [-4.71, 2.7, 10.97], [-2.88, 0.01, 10.96], [-4.7, 7.96, 10.98], [-2.81, 3.22, 10.95], [-4.66, 0.77, 10.88], [-2.83, 8.67, 10.96], [-4.82, 6.0, 10.92], [-5.67, 0.0, 12.56], [-1.86, 8.04, 12.56], [-0.0, 5.35, 12.56], [-1.9, 2.62, 12.56], [-5.63, 8.54, 12.56], [-1.76, 6.12, 12.56], [-0.01, 3.35, 12.56], [-2.0, 0.67, 12.56], [-2.81, 5.33, 14.19], [-4.73, 2.71, 14.19], [-2.87, 0.02, 14.19], [-4.71, 7.96, 14.19], [-2.82, 3.21, 14.19], [-4.63, 0.78, 14.19], [-2.83, 8.68, 14.19], [-4.82, 6.0, 14.19], [-5.67, 0.0, 15.83], [-1.86, 8.04, 15.83], [-0.0, 5.35, 15.83], [-1.9, 2.62, 15.83], [-5.63, 8.54, 15.83], [-1.76, 6.12, 15.83], [-0.01, 3.35, 15.83], [-2.0, 0.67, 15.83], [-2.81, 5.33, 17.46], [-4.73, 2.71, 17.46], [-2.87, 0.02, 17.46], [-4.71, 7.96, 17.46], [-2.82, 3.21, 17.46], [-4.63, 0.78, 17.46], [-2.83, 8.68, 17.46], [-4.82, 6.0, 17.46], [-5.67, 0.0, 19.09], [-1.86, 8.04, 19.09], [-0.0, 5.35, 19.09], [-1.9, 2.62, 19.09], [-5.63, 8.54, 19.09], [-1.76, 6.12, 19.09], [-0.01, 3.35, 19.09], [-2.0, 0.67, 19.09], [-2.81, 5.33, 20.72], [-4.73, 2.71, 20.72], [-2.87, 0.02, 20.72], [-4.71, 7.96, 20.72], [-2.82, 3.21, 20.72], [-4.63, 0.78, 20.72], [-2.83, 8.68, 20.72], [-4.82, 6.0, 20.72], [-5.67, 0.0, 22.35], [-1.86, 8.04, 22.35], [-0.0, 5.35, 22.35], [-1.9, 2.62, 22.35], [-5.63, 8.54, 22.35], [-1.76, 6.12, 22.35], [-0.01, 3.35, 22.35], [-2.0, 0.67, 22.35], [-2.81, 5.33, 23.98], [-4.73, 2.71, 23.98], [-2.87, 0.02, 23.98], [-4.71, 7.96, 23.98], [-2.82, 3.21, 23.98], [-4.63, 0.78, 23.98], [-2.83, 8.68, 23.98], [-4.82, 6.0, 23.98], [-5.63, 0.02, 25.65], [-1.86, 8.04, 25.59], [-0.01, 5.37, 25.61], [-1.92, 2.64, 25.6], [-5.66, 8.56, 25.6], [-1.79, 6.11, 25.68], [-0.05, 3.37, 25.59], [-2.02, 0.69, 25.63], [-2.78, 5.38, 27.4], [-4.76, 2.73, 27.25], [-2.82, 0.05, 27.28], [-4.7, 7.97, 27.16], [-2.85, 3.26, 27.24], [-4.61, 0.79, 27.35], [-2.88, 8.72, 27.17], [-4.79, 6.03, 27.17], [-5.53, 0.07, 29.07], [-2.05, 8.05, 28.81], [0.01, 5.36, 28.86], [-1.88, 2.73, 28.8], [-5.53, 8.51, 28.91], [-1.74, 6.12, 29.12], [-11.29, 3.32, 28.84], [-1.82, 0.79, 28.77], [-8.59, 5.26, 7.65], [-10.17, 2.55, 7.95], [-8.72, 10.59, 7.92], [-10.2, 7.87, 8.0], [-8.46, 3.23, 7.71], [-10.36, 0.77, 7.5], [-8.56, 8.75, 7.84], [-10.48, 6.09, 7.66], [-0.05, 0.02, 9.17], [-7.53, 8.04, 9.31], [-5.65, 5.36, 9.24], [-7.54, 2.66, 9.29], [0.01, 8.57, 9.37], [-7.43, 6.1, 9.2], [-5.66, 3.35, 9.3], [-7.7, 0.7, 9.32], [-8.47, 5.35, 10.9], [-10.38, 2.7, 10.97], [-8.56, 0.01, 10.96], [-10.38, 7.96, 10.98], [-8.48, 3.22, 10.95], [-10.34, 0.77, 10.88], [-8.5, 8.67, 10.96], [-10.5, 6.0, 10.92], [-11.35, 0.0, 12.56], [-7.54, 8.04, 12.56], [-5.68, 5.35, 12.56], [-7.57, 2.62, 12.56], [-11.31, 8.54, 12.56], [-7.44, 6.12, 12.56], [-5.69, 3.35, 12.56], [-7.68, 0.67, 12.56], [-8.49, 5.33, 14.19], [-10.4, 2.71, 14.19], [-8.54, 0.02, 14.19], [-10.39, 7.96, 14.19], [-8.5, 3.21, 14.19], [-10.3, 0.78, 14.19], [-8.5, 8.68, 14.19], [-10.49, 6.0, 14.19], [-11.35, 0.0, 15.83], [-7.54, 8.04, 15.83], [-5.68, 5.35, 15.83], [-7.57, 2.62, 15.83], [-11.31, 8.54, 15.83], [-7.44, 6.12, 15.83], [-5.69, 3.35, 15.83], [-7.68, 0.67, 15.83], [-8.49, 5.33, 17.46], [-10.4, 2.71, 17.46], [-8.54, 0.02, 17.46], [-10.39, 7.96, 17.46], [-8.5, 3.21, 17.46], [-10.3, 0.78, 17.46], [-8.5, 8.68, 17.46], [-10.49, 6.0, 17.46], [-11.35, 0.0, 19.09], [-7.54, 8.04, 19.09], [-5.68, 5.35, 19.09], [-7.57, 2.62, 19.09], [-11.31, 8.54, 19.09], [-7.44, 6.12, 19.09], [-5.69, 3.35, 19.09], [-7.68, 0.67, 19.09], [-8.49, 5.33, 20.72], [-10.4, 2.71, 20.72], [-8.54, 0.02, 20.72], [-10.39, 7.96, 20.72], [-8.5, 3.21, 20.72], [-10.3, 0.78, 20.72], [-8.5, 8.68, 20.72], [-10.49, 6.0, 20.72], [-11.35, 0.0, 22.35], [-7.54, 8.04, 22.35], [-5.68, 5.35, 22.35], [-7.57, 2.62, 22.35], [-11.31, 8.54, 22.35], [-7.44, 6.12, 22.35], [-5.69, 3.35, 22.35], [-7.68, 0.67, 22.35], [-8.49, 5.33, 23.98], [-10.4, 2.71, 23.98], [-8.54, 0.02, 23.98], [-10.39, 7.96, 23.98], [-8.5, 3.21, 23.98], [-10.3, 0.78, 23.98], [-8.5, 8.68, 23.98], [-10.49, 6.0, 23.98], [0.02, 10.64, 25.58], [-7.55, 8.01, 25.57], [-5.68, 5.34, 25.58], [-7.55, 2.64, 25.58], [0.04, 8.53, 25.61], [-7.46, 6.09, 25.67], [-5.68, 3.34, 25.6], [-7.63, 0.68, 25.6], [-8.48, 5.32, 27.35], [-10.4, 2.7, 27.1], [-8.44, 10.66, 27.16], [-10.42, 7.96, 27.25], [-8.54, 3.21, 27.17], [-10.23, 0.79, 27.13], [-8.52, 8.67, 27.2], [-10.49, 6.01, 27.27], [-11.05, 0.11, 28.89], [-7.49, 8.12, 28.78], [-5.59, 5.41, 28.81], [-7.82, 2.56, 28.85], [-0.15, 8.64, 28.72], [-7.4, 6.2, 28.93], [-5.94, 3.41, 28.67], [-7.68, 0.53, 28.93], [-2.15, 8.0, 42.9], [-11.24, 6.93, 42.26], [-1.59, 6.4, 40.31], [-0.45, 8.53, 40.26], [-2.16, 7.99, 38.27], [-11.25, 6.93, 37.67], [-2.72, 9.6, 36.1], [-0.45, 8.52, 35.45], [-2.12, 7.95, 33.46], [-11.21, 6.92, 33.41], [-1.54, 6.36, 31.27], [-0.25, 8.62, 30.53], [-10.1, 9.06, 42.9], [-7.83, 8.0, 42.26], [-9.54, 7.46, 40.31], [-8.39, 9.6, 40.26], [-10.1, 9.06, 38.27], [-7.83, 7.99, 37.67], [-10.66, 10.66, 36.1], [-8.41, 9.6, 35.49], [-10.09, 9.09, 33.46], [-7.86, 8.01, 33.48], [-9.48, 7.5, 31.52], [-8.41, 10.07, 30.23], [-6.69, 10.13, 42.9], [-4.42, 9.06, 42.26], [-6.13, 8.53, 40.31], [-4.98, 10.67, 40.26], [-6.69, 10.12, 38.27], [-4.42, 9.06, 37.67], [-7.3, 1.06, 36.1], [-4.98, 10.65, 35.47], [-6.72, 10.15, 33.54], [-4.43, 9.02, 33.5], [-6.29, 8.56, 31.51], [-4.92, 10.61, 31.54], [-3.33, 0.53, 42.9], [-1.01, 10.13, 42.26], [-2.71, 9.6, 40.31], [-1.62, 1.07, 40.26], [-3.33, 0.53, 38.27], [-1.01, 10.13, 37.67], [-3.89, 2.13, 36.1], [-1.62, 1.05, 35.49], [-3.3, 0.49, 33.52], [-1.01, 10.11, 33.41], [-2.74, 9.4, 31.5], [-1.73, 0.8, 30.58], [-11.27, 1.6, 42.9], [-9.0, 0.53, 42.26], [-10.66, 10.66, 40.31], [-9.57, 2.13, 40.26], [-11.27, 1.59, 38.27], [-9.01, 0.53, 37.67], [-0.48, 3.2, 36.1], [-9.56, 2.13, 35.5], [-11.3, 1.61, 33.51], [-9.0, 0.56, 33.46], [-10.64, 0.14, 31.55], [-10.09, 2.6, 30.08], [-7.86, 2.66, 42.9], [-5.59, 1.6, 42.26], [-7.3, 1.06, 40.31], [-6.15, 3.2, 40.26], [-7.86, 2.66, 38.27], [-5.59, 1.59, 37.67], [-8.42, 4.26, 36.1], [-6.15, 3.21, 35.5], [-7.84, 2.65, 33.52], [-5.58, 1.61, 33.51], [-7.19, 1.11, 31.52], [-5.94, 3.27, 30.47], [-4.45, 3.73, 42.9], [-2.18, 2.67, 42.26], [-3.89, 2.13, 40.31], [-2.74, 4.27, 40.26], [-4.45, 3.72, 38.27], [-2.18, 2.66, 37.67], [-5.01, 5.33, 36.1], [-2.76, 4.27, 35.46], [-4.46, 3.74, 33.48], [-2.22, 2.65, 33.48], [-3.86, 2.1, 31.54], [-2.85, 4.27, 30.83], [-1.03, 4.8, 42.9], [-10.12, 3.73, 42.26], [-0.47, 3.2, 40.31], [-10.69, 5.33, 40.26], [-1.04, 4.79, 38.27], [-10.13, 3.73, 37.67], [-1.6, 6.4, 36.1], [-10.69, 5.33, 35.44], [-1.06, 4.81, 33.49], [-10.13, 3.71, 33.45], [-0.66, 3.18, 31.53], [-10.57, 5.28, 31.2], [-8.98, 5.86, 42.9], [-6.71, 4.8, 42.26], [-8.42, 4.26, 40.31], [-7.27, 6.4, 40.26], [-8.98, 5.86, 38.27], [-6.71, 4.79, 37.67], [-9.54, 7.46, 36.1], [-7.27, 6.39, 35.47], [-8.95, 5.85, 33.49], [-6.71, 4.78, 33.44], [-8.39, 4.12, 31.52], [-7.32, 6.26, 30.71], [-5.57, 6.93, 42.9], [-3.3, 5.87, 42.26], [-5.01, 5.33, 40.31], [-3.86, 7.47, 40.26], [-5.57, 6.92, 38.27], [-3.3, 5.86, 37.67], [-6.13, 8.53, 36.1], [-3.85, 7.45, 35.48], [-5.6, 6.94, 33.49], [-3.31, 5.88, 33.41], [-5.0, 5.42, 31.52], [-4.4, 7.66, 30.1]], "relaxed_positions_A": [[-2.91, 5.26, 7.65], [-4.49, 2.55, 7.95], [-3.04, 10.59, 7.92], [-4.52, 7.87, 8.0], [-2.78, 3.23, 7.71], [-4.68, 0.77, 7.5], [-2.88, 8.75, 7.84], [-4.81, 6.09, 7.66], [-5.72, 0.02, 9.17], [-1.85, 8.04, 9.31], [0.02, 5.36, 9.24], [-1.86, 2.66, 9.29], [-5.66, 8.57, 9.37], [-1.75, 6.1, 9.2], [-11.34, 3.35, 9.3], [-2.03, 0.7, 9.32], [-2.79, 5.35, 10.9], [-4.71, 2.7, 10.97], [-2.88, 0.01, 10.96], [-4.7, 7.96, 10.98], [-2.81, 3.22, 10.95], [-4.66, 0.77, 10.88], [-2.83, 8.67, 10.96], [-4.82, 6.0, 10.92], [-5.67, 0.0, 12.56], [-1.86, 8.04, 12.56], [-0.0, 5.35, 12.56], [-1.9, 2.62, 12.56], [-5.63, 8.54, 12.56], [-1.76, 6.12, 12.56], [-0.01, 3.35, 12.56], [-2.0, 0.67, 12.56], [-2.81, 5.33, 14.19], [-4.73, 2.71, 14.19], [-2.87, 0.02, 14.19], [-4.71, 7.96, 14.19], [-2.82, 3.21, 14.19], [-4.63, 0.78, 14.19], [-2.83, 8.68, 14.19], [-4.82, 6.0, 14.19], [-5.67, 0.0, 15.83], [-1.86, 8.04, 15.83], [-0.0, 5.35, 15.83], [-1.9, 2.62, 15.83], [-5.63, 8.54, 15.83], [-1.76, 6.12, 15.83], [-0.01, 3.35, 15.83], [-2.0, 0.67, 15.83], [-2.81, 5.33, 17.46], [-4.73, 2.71, 17.46], [-2.87, 0.02, 17.46], [-4.71, 7.96, 17.46], [-2.82, 3.21, 17.46], [-4.63, 0.78, 17.46], [-2.83, 8.68, 17.46], [-4.82, 6.0, 17.46], [-5.67, 0.0, 19.09], [-1.86, 8.04, 19.09], [-0.0, 5.35, 19.09], [-1.9, 2.62, 19.09], [-5.63, 8.54, 19.09], [-1.76, 6.12, 19.09], [-0.01, 3.35, 19.09], [-2.0, 0.67, 19.09], [-2.81, 5.33, 20.72], [-4.73, 2.71, 20.72], [-2.87, 0.02, 20.72], [-4.71, 7.96, 20.72], [-2.82, 3.21, 20.72], [-4.63, 0.78, 20.72], [-2.83, 8.68, 20.72], [-4.82, 6.0, 20.72], [-5.67, 0.0, 22.35], [-1.86, 8.04, 22.35], [-0.0, 5.35, 22.35], [-1.9, 2.62, 22.35], [-5.63, 8.54, 22.35], [-1.76, 6.12, 22.35], [-0.01, 3.35, 22.35], [-2.0, 0.67, 22.35], [-2.81, 5.33, 23.98], [-4.73, 2.71, 23.98], [-2.87, 0.02, 23.98], [-4.71, 7.96, 23.98], [-2.82, 3.21, 23.98], [-4.63, 0.78, 23.98], [-2.83, 8.68, 23.98], [-4.82, 6.0, 23.98], [-5.62, 0.02, 25.67], [-1.86, 8.05, 25.61], [-0.0, 5.36, 25.6], [-1.92, 2.62, 25.6], [-5.67, 8.56, 25.57], [-1.77, 6.11, 25.65], [-0.06, 3.36, 25.55], [-2.03, 0.67, 25.64], [-2.82, 5.37, 27.3], [-4.76, 2.72, 27.26], [-2.82, 0.03, 27.33], [-4.71, 7.99, 27.14], [-2.86, 3.25, 27.2], [-4.61, 0.79, 27.37], [-2.86, 8.68, 27.19], [-4.81, 6.04, 27.16], [-5.58, 0.11, 29.1], [-2.13, 7.96, 28.93], [0.02, 5.33, 28.83], [-1.87, 2.74, 28.8], [-5.53, 8.57, 28.84], [-1.85, 5.89, 29.18], [-11.29, 3.29, 28.69], [-1.83, 0.8, 28.83], [-8.59, 5.26, 7.65], [-10.17, 2.55, 7.95], [-8.72, 10.59, 7.92], [-10.2, 7.87, 8.0], [-8.46, 3.23, 7.71], [-10.36, 0.77, 7.5], [-8.56, 8.75, 7.84], [-10.48, 6.09, 7.66], [-0.05, 0.02, 9.17], [-7.53, 8.04, 9.31], [-5.65, 5.36, 9.24], [-7.54, 2.66, 9.29], [0.01, 8.57, 9.37], [-7.43, 6.1, 9.2], [-5.66, 3.35, 9.3], [-7.7, 0.7, 9.32], [-8.47, 5.35, 10.9], [-10.38, 2.7, 10.97], [-8.56, 0.01, 10.96], [-10.38, 7.96, 10.98], [-8.48, 3.22, 10.95], [-10.34, 0.77, 10.88], [-8.5, 8.67, 10.96], [-10.5, 6.0, 10.92], [-11.35, 0.0, 12.56], [-7.54, 8.04, 12.56], [-5.68, 5.35, 12.56], [-7.57, 2.62, 12.56], [-11.31, 8.54, 12.56], [-7.44, 6.12, 12.56], [-5.69, 3.35, 12.56], [-7.68, 0.67, 12.56], [-8.49, 5.33, 14.19], [-10.4, 2.71, 14.19], [-8.54, 0.02, 14.19], [-10.39, 7.96, 14.19], [-8.5, 3.21, 14.19], [-10.3, 0.78, 14.19], [-8.5, 8.68, 14.19], [-10.49, 6.0, 14.19], [-11.35, 0.0, 15.83], [-7.54, 8.04, 15.83], [-5.68, 5.35, 15.83], [-7.57, 2.62, 15.83], [-11.31, 8.54, 15.83], [-7.44, 6.12, 15.83], [-5.69, 3.35, 15.83], [-7.68, 0.67, 15.83], [-8.49, 5.33, 17.46], [-10.4, 2.71, 17.46], [-8.54, 0.02, 17.46], [-10.39, 7.96, 17.46], [-8.5, 3.21, 17.46], [-10.3, 0.78, 17.46], [-8.5, 8.68, 17.46], [-10.49, 6.0, 17.46], [-11.35, 0.0, 19.09], [-7.54, 8.04, 19.09], [-5.68, 5.35, 19.09], [-7.57, 2.62, 19.09], [-11.31, 8.54, 19.09], [-7.44, 6.12, 19.09], [-5.69, 3.35, 19.09], [-7.68, 0.67, 19.09], [-8.49, 5.33, 20.72], [-10.4, 2.71, 20.72], [-8.54, 0.02, 20.72], [-10.39, 7.96, 20.72], [-8.5, 3.21, 20.72], [-10.3, 0.78, 20.72], [-8.5, 8.68, 20.72], [-10.49, 6.0, 20.72], [-11.35, 0.0, 22.35], [-7.54, 8.04, 22.35], [-5.68, 5.35, 22.35], [-7.57, 2.62, 22.35], [-11.31, 8.54, 22.35], [-7.44, 6.12, 22.35], [-5.69, 3.35, 22.35], [-7.68, 0.67, 22.35], [-8.49, 5.33, 23.98], [-10.4, 2.71, 23.98], [-8.54, 0.02, 23.98], [-10.39, 7.96, 23.98], [-8.5, 3.21, 23.98], [-10.3, 0.78, 23.98], [-8.5, 8.68, 23.98], [-10.49, 6.0, 23.98], [0.02, 10.64, 25.6], [-7.56, 8.01, 25.59], [-5.71, 5.34, 25.6], [-7.55, 2.64, 25.6], [0.03, 8.53, 25.6], [-7.48, 6.08, 25.69], [-5.68, 3.34, 25.6], [-7.63, 0.68, 25.58], [-8.48, 5.34, 27.42], [-10.39, 2.68, 27.06], [-8.46, 10.66, 27.15], [-10.45, 7.96, 27.27], [-8.54, 3.22, 27.16], [-10.25, 0.76, 27.15], [-8.53, 8.68, 27.19], [-10.5, 6.01, 27.23], [-11.06, 0.06, 28.93], [-7.51, 8.18, 28.82], [-5.55, 5.43, 28.85], [-7.86, 2.57, 28.89], [-0.22, 8.54, 28.77], [-7.38, 6.25, 28.98], [-5.94, 3.41, 28.7], [-7.72, 0.55, 28.9], [-2.06, 8.02, 43.04], [-11.15, 6.96, 42.4], [-1.5, 6.42, 40.46], [-0.36, 8.56, 40.4], [-2.06, 8.02, 38.42], [-11.15, 6.95, 37.81], [-2.63, 9.62, 36.24], [-0.36, 8.56, 35.62], [-2.02, 7.97, 33.61], [-11.11, 6.95, 33.59], [-1.34, 6.37, 31.6], [-0.18, 8.54, 30.59], [-10.01, 9.09, 43.04], [-7.74, 8.02, 42.4], [-9.44, 7.49, 40.46], [-8.3, 9.62, 40.4], [-10.01, 9.08, 38.42], [-7.74, 8.02, 37.81], [-10.57, 10.69, 36.24], [-8.32, 9.63, 35.63], [-10.0, 9.11, 33.57], [-7.77, 8.03, 33.6], [-9.4, 7.46, 31.65], [-8.4, 10.13, 30.26], [-6.59, 10.16, 43.04], [-4.33, 9.09, 42.4], [-6.03, 8.56, 40.46], [-4.89, 10.69, 40.4], [-6.6, 10.15, 38.42], [-4.33, 9.08, 37.81], [-7.21, 1.09, 36.24], [-4.88, 10.69, 35.61], [-6.63, 10.17, 33.64], [-4.33, 9.05, 33.61], [-6.22, 8.59, 31.66], [-4.77, 10.62, 31.53], [-3.23, 0.56, 43.04], [-0.92, 10.16, 42.4], [-2.62, 9.62, 40.46], [-1.53, 1.09, 40.4], [-3.24, 0.55, 38.42], [-0.92, 10.15, 37.81], [-3.8, 2.16, 36.24], [-1.54, 1.08, 35.63], [-3.21, 0.53, 33.6], [-0.92, 10.13, 33.54], [-2.61, 9.41, 31.62], [-1.68, 0.85, 30.66], [-11.18, 1.62, 43.04], [-8.91, 0.56, 42.4], [-10.56, 10.69, 40.46], [-9.47, 2.16, 40.4], [-11.18, 1.62, 38.42], [-8.91, 0.55, 37.81], [-0.39, 3.22, 36.24], [-9.47, 2.15, 35.62], [-11.22, 1.64, 33.6], [-8.93, 0.58, 33.54], [-10.64, 0.13, 31.61], [-10.17, 2.77, 30.06], [-7.77, 2.69, 43.04], [-5.5, 1.62, 42.4], [-7.21, 1.09, 40.46], [-6.06, 3.23, 40.4], [-7.77, 2.68, 38.42], [-5.5, 1.62, 37.81], [-8.33, 4.29, 36.24], [-6.06, 3.23, 35.62], [-7.75, 2.67, 33.6], [-5.48, 1.64, 33.61], [-7.05, 1.1, 31.63], [-5.88, 3.29, 30.52], [-4.35, 3.76, 43.04], [-2.09, 2.69, 42.4], [-3.79, 2.16, 40.46], [-2.65, 4.29, 40.4], [-4.36, 3.75, 38.42], [-2.09, 2.69, 37.81], [-4.92, 5.35, 36.24], [-2.67, 4.29, 35.63], [-4.35, 3.78, 33.54], [-2.13, 2.69, 33.61], [-3.75, 2.17, 31.6], [-2.72, 4.69, 30.37], [-0.94, 4.82, 43.04], [-10.03, 3.76, 42.4], [-0.38, 3.22, 40.46], [-10.59, 5.36, 40.4], [-0.94, 4.82, 38.42], [-10.03, 3.75, 37.81], [-1.51, 6.42, 36.24], [-10.58, 5.35, 35.62], [-0.96, 4.83, 33.64], [-10.03, 3.74, 33.57], [-0.64, 3.24, 31.68], [-10.45, 5.25, 31.03], [-8.89, 5.89, 43.04], [-6.62, 4.82, 42.4], [-8.33, 4.29, 40.46], [-7.18, 6.43, 40.4], [-8.89, 5.88, 38.42], [-6.62, 4.82, 37.81], [-9.45, 7.49, 36.24], [-7.18, 6.42, 35.62], [-8.85, 5.86, 33.59], [-6.61, 4.81, 33.55], [-8.26, 4.16, 31.61], [-7.25, 6.3, 30.77], [-5.47, 6.96, 43.04], [-3.21, 5.89, 42.4], [-4.91, 5.36, 40.46], [-3.77, 7.49, 40.4], [-5.48, 6.95, 38.42], [-3.21, 5.88, 37.81], [-6.04, 8.55, 36.24], [-3.77, 7.48, 35.62], [-5.51, 6.96, 33.59], [-3.21, 5.9, 33.52], [-4.91, 5.49, 31.54], [-4.43, 7.75, 30.08]], "largest_force_eV_per_A": 0.032}, "notes_on_the_results": {"warnings": ["The Fermi level has reached r²SCAN's own conduction band, whose carriers hold it back, so the barriers are less sure. The edges are read just behind the relaxed atoms.", "The joined cell has rearranged, moving an atom of Si in TiSi₂ by 1.3 Å, and another search could end elsewhere."]}, "run_times": ["structure search with the learned potential PET-MAD and D3 (344 atoms): 1,003 s on 16 vCPUs (AMD EPYC).", "r²SCAN+rVV10 potentials and edges of a bulk crystal in our DFT code (8 atoms): 13 s on 16 vCPUs (AMD EPYC).", "HSE06 band edges of a bulk crystal in our DFT code (8 atoms): 9 s on 16 vCPUs (Intel Xeon).", "r²SCAN+rVV10 relaxation of a slab in our DFT code, 7 runs (120 to 344 atoms): 97 to 2,730 s each on 16 vCPUs (AMD EPYC).", "r²SCAN+rVV10 single point of a slab in our DFT code, 3 runs (344 atoms): 387 to 673 s each on 60 vCPUs (AMD EPYC, Intel Xeon).", "r²SCAN+rVV10 single point of a slab in our DFT code, 4 runs (120 to 224 atoms): 50 to 141 s each on 16 vCPUs (AMD EPYC)."]}